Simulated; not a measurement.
{"formula": "La7Hf", "space_group": "Fm-3m", "property": "orbital make-up of the electronic states", "method": {"name": "r²SCAN, with Löwdin's projections of the states", "program": "our DFT code", "known_error": "In our tests on 61 crystals, our DFT code and VASP agreed within 0.05 eV on a centre and 1 point on a share nine times in ten, but another choice of orbitals often changes a share by 10 to 60% of itself, and typically moves a centre by 0.1 eV, or by 0.3 for an early metal's d and 0.7 for a metal's p."}, "notes": ["Our DFT code projects the states on free atoms' orbitals, made orthogonal by Löwdin's method, and our own script averages over energy, so counts and shares are approximate.", "The values leave out spin–orbit coupling."], "caution": "The crystal's structure or ground state is in some doubt; see the notes after the results.", "values": {"filled_shells": null, "shares_at_the_fermi_level_percent": null}, "structure": {"cell": {"a": 10.312}, "sites": [["La", "4a", 0, 0, 0], ["La", "24d", 0, 0.25, 0.25], ["Hf", "4b", 0.5, 0.5, 0.5]], "relaxed_in": "r²SCAN", "starting_structure": "a guess, made by putting other elements into a known structure and scaling its cell"}, "ground_state": {"method": "r²SCAN", "program": "our DFT code", "energy_above_hull_meV_per_atom": 133, "magnetic_order": "antiferromagnetic", "kind_of_order_is_decided_in_this_method": false}, "notes_on_the_results": {"notes": ["A run for this analysis departs from the ground state's: a moment differs by 0.25 μB. So one of the two isn't converged, or they are in different states. For that reason its figures, which follow, don't count as the crystal's values. Filled states per atom, of the shells that this analysis covers, with their centre, and in brackets their mean energies around the 10% and the 90% mark: La 5d, 2.4 electrons at −0.99 eV (−1.99 to −0.20); La 4f, 0.1 electrons at −0.60 eV (−1.37 to −0.07); Hf 5d, 2.5 electrons at −0.83 eV (−1.58 to −0.09). Energies are from the Fermi level, and states are counted down to −12 eV, or −17 for La 5d and Hf 5d. A shell may have gaps between its marks, and a little weight in a distant band can pull either one far out. The d shell of La is wide enough to take in part of its neighbours' states, so its count can be too high. The f shell of La is empty in the free atom, so what is counted in it is mixed in from other states, and depends much on the projection.", "A run for this analysis departs from the ground state's: a moment differs by 0.25 μB. So one of the two isn't converged, or they are in different states. For that reason its figures, which follow, don't count as the crystal's values. States at the Fermi level, per eV and per atom of each element: La 5d 1.172, La 4f 0.161 and Hf 5d 2.648. So the states there are 63% La 5d, 9% La 4f, 20% Hf 5d and 9% in other orbitals. The d shell of La is wide enough to take in part of its neighbours' states, so its share can be too high. The f shell of La is empty in the free atom, so its share depends much on the projection. All the states, of both spins, per eV and atom: 1.640 at the Fermi level. Below it they average 1.472 over 0.3 eV and 1.575 over 1.5 eV, and above it 1.598 and 1.625. Within 1.5 eV of the Fermi level, and averaged over about 0.1 eV, that density is highest (1.98) at −1.05 eV, and stays above half of that from −1.73 to −0.38 eV, which reaches beyond those 1.5 eV. It is lowest (0.97) at −0.35 eV.", "The remaining notes are on the crystal's structure and ground state.", "The magnetic order is undecided, since the lowest states are too close to rank with confidence. Only some starts reach its moments, and DFT often gives such a metal moments that the real one lacks, so this one's may not be real."]}, "run_times": {"this_property": ["Our DFT code, r²SCAN single point with density of states, 4 runs (16 atoms, 11×11×11 k-mesh for the density of states, spin-polarised): from 4.0 min (6×6×6 k-mesh) to 9.2 min (9×9×9 k-mesh) on 16 vCPUs, summing to 29 min."]}}